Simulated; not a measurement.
{"property": "nucleation of a metal on a surface: a small cluster, flat against heaped", "metal": "Ru", "atoms": 4, "substrate": "TiN(111), with a full layer of O in the places of the next N", "series": ["Ru clusters on TiN(111), with a full layer of O in the places of the next N, by the number of atoms", "Clusters of 4 atoms on TiN(111), with a full layer of O in the places of the next N, by the metal", "Clusters of 4 Ru atoms, by the substrate"], "slab": "The slab was cut from the bulk crystal, with 7 atomic layers, of which 4 are Ti. The lowest 3 are held at the bulk's places. A held layer of O covers its back. Its cell has 108 atoms. The full, ordered layer is an idealised ending.", "method": "Plane-wave PAW DFT, with a dipole correction, a 3×3 k-mesh and 0.15 eV of Gaussian smearing, from which the energies are extrapolated to none. r²SCAN+rVV10 (cutoff 570 eV) chose the structures. RPBE (510 eV) and PBEsol (510 eV) relaxed those again wherever they give a value, with no wider search. All are on r²SCAN+rVV10's lattice. In the DFT code each final energy had a search for lower electronic states with collinear spins, which doesn't try every magnetic order. There is no spin–orbit, zero-point or thermal term, and no vibrations were calculated. The free atom is in each method's lowest state, which needn't be the real atom's.", "search": "The learned potentials PET-MAD-S v1.6.0 and PET-OMat-S v1.0.0 (with D3) and a third one relaxed 470 random, grown and altered starts, and any that split or came within 4.3 Å of its periodic image was dropped. r²SCAN+rVV10 at 450 eV on a 2×2 k-mesh shifted off Γ began to relax 18 of their low structures, and went on with 3, of which 2 had the full settings. A potential also chose some of the relaxations' steps, but every structure here ends on DFT's own forces (at most 0.06 eV/Å, or 0.08 in the other relaxed methods).", "definitions": "A cluster is heaped if an atom sits on top of others, or stands over 1.2 Å above one and clearly further from the slab, so an upright one counts. Any other is called flat, and can be tilted, puckered or even three-dimensional. Either may be a saddle. One under which a bond of the slab has parted counts apart, as reacted. Reactions, alloying and defects weren't searched for. But for their difference, the energies are of the lower of flat and heaped, and a positive binding is a gain.", "known_errors": "This method missed our own marks against measurements. In r²SCAN+rVV10, dimers' binding on metals had a median error of 47% (0.09 eV; always guessing the measured median gives 34%), too strong in 6 of 14, with the right sign in 10 of 11 changes over 0.1 eV. Lone atoms' binding, nearly all on metals, had a median error of 26% (0.53 eV; always guessing the measured median gives 15%), too strong in 21 of 26, with the right sign in 48 of 62 changes over 0.1 eV. Whether the flat cluster of six is the lower gave the observed wetting in 50 of 59 pairs, and wrongly said 'wets' in 9 and 'does not wet' in 0, while guessing that metals alone are wetted gets 50. No nitride, silica or passivated face was among these. A search of twice the effort from another seed, on 25 random pairs of this sort, ended over 0.1 eV lower for 8 of 129 structures and as much higher for 1 (by at most 1.2 eV, or 11% of that one's binding against free atoms). It found 6 forms that the first hadn't, and missed 3. With a denser mesh (and a metal one layer thicker) or a wider sheet, the binding per atom of 12 clusters of four against free atoms moved by at most 0.09 eV (2%). Heaped less flat moved by at most 0.11 eV (10% of its mean size), but for one case whose new search missed the lowest heap, by 2.0 eV.", "doubts": ["Some of these results are doubtful; see the notes after them."], "energies_eV": {"heaped less flat, for the whole cluster (positive if flat is lower)": {"r²SCAN+rVV10": 0.11, "RPBE": 0.32, "PBEsol": 0.81}, "binding per atom, against lone adatoms": {"r²SCAN+rVV10": 0.72, "RPBE": 1.07, "PBEsol": 0.87}, "binding of the last atom, against a lone adatom": {"r²SCAN+rVV10": 1.77, "RPBE": 2.02, "PBEsol": 2.98}, "energy per atom over the bulk metal": {"r²SCAN+rVV10": 3.06, "RPBE": 2.8, "PBEsol": 3.18}, "binding per atom, against free atoms": {"r²SCAN+rVV10": 3.61, "RPBE": 3.17, "PBEsol": 4.58}, "binding against two clusters, of 2 and 2 atoms": {"r²SCAN+rVV10": 3.47, "RPBE": 3.76, "PBEsol": 4.03}}, "agreement_on_the_sign": {"heaped less flat, for the whole cluster (positive if flat is lower)": "all 3 methods agree", "binding per atom, against lone adatoms": "all 3 methods agree"}, "changes_of_form": ["The methods' values for the heaped cluster are of unlike magnetic states, whose atoms' moments sum to 9.9 μB in r²SCAN+rVV10, 7.8 μB in RPBE and 2.8 μB in PBEsol."], "structures_in_r²SCAN+rVV10": {"surface_cell_ang": [[10.35, 0.0], [-5.17, 8.96]], "flat": {"shape": "planar", "raised_atoms": 0, "distances_between_neighbours_ang": [2.23, 2.23, 2.26, 2.26, 3.16, 3.2], "each_atom's_nearest_in_the_slab_ang": ["O 1.97", "O 2.07", "O 2.08", "O 1.97"], "heights_over_the_clean_slab's_highest_atom_but_H_ang": [2.01, 1.99, 1.88, 2.01], "largest_move_of_a_slab_atom_but_H_ang": 0.19, "bader_charge_e": 1.49, "atoms'_Hirshfeld_moments_muB": [-0.1, -0.8, 1.3, -0.1], "moment_of_the_cell_muB": 0.4, "work_function_eV": 4.57, "binding_within_the_cluster_lifted_off_and_frozen_eV": 10.28, "binding_of_that_frozen_cluster_to_the_slab_eV": 4.17, "distance_to_its_periodic_image_ang": 7.2, "atoms_from_its_middle_ang": ["Ru -0.01 1.58 0.04", "Ru -1.59 0.00 0.02", "Ru 1.61 0.00 -0.09", "Ru -0.01 -1.58 0.04"], "nearest_slab_atoms_ang": ["O 0.04 1.62 -1.93", "O 0.04 -1.62 -1.93", "O -2.53 0.00 -1.83", "O 2.77 0.00 -1.82", "Ti 0.96 0.00 -2.88", "Ti -1.68 1.50 -2.98", "Ti -1.68 -1.51 -2.98"]}, "heaped": {"shape": "three-dimensional", "raised_atoms": 1, "distances_between_neighbours_ang": [2.45, 2.45, 2.46, 2.48, 2.5, 2.5], "each_atom's_nearest_in_the_slab_ang": ["O 2.09", "O 2.09", "O 2.09", "O 4.41"], "heights_over_the_clean_slab's_highest_atom_but_H_ang": [2.15, 2.15, 2.15, 4.13], "largest_move_of_a_slab_atom_but_H_ang": 0.09, "bader_charge_e": 1.25, "atoms'_Hirshfeld_moments_muB": [2.6, 2.6, 2.6, 2.2], "moment_of_the_cell_muB": 10.1, "work_function_eV": 3.96, "binding_within_the_cluster_lifted_off_and_frozen_eV": 10.21, "binding_of_that_frozen_cluster_to_the_slab_eV": 4.13, "distance_to_its_periodic_image_ang": 8.3, "atoms_from_its_middle_ang": ["Ru 0.73 -1.24 -0.50", "Ru -1.45 0.00 -0.49", "Ru 0.73 1.24 -0.50", "Ru -0.01 0.00 1.49"], "nearest_slab_atoms_ang": ["O 0.88 1.52 -2.56", "O 0.88 -1.52 -2.56", "O -1.75 0.00 -2.56"]}}, "lone_adatom": {"binding_against_the_free_atom_eV": {"r²SCAN+rVV10": 2.89, "RPBE": 2.11, "PBEsol": 3.71}, "in_r²SCAN+rVV10": {"each_atom's_nearest_in_the_slab_ang": ["O 2.10, O 2.10, O 2.10"], "heights_over_the_clean_slab's_highest_atom_but_H_ang": [1.04], "largest_move_of_a_slab_atom_but_H_ang": 0.18, "bader_charge_e": 0.64, "atoms'_Hirshfeld_moments_muB": [2.0], "moment_of_the_cell_muB": 2.1, "work_function_eV": 4.65}}, "free_atom's_unpaired_electrons": {"r²SCAN+rVV10": 4.0, "RPBE": 4.0, "PBEsol": 4.0}, "bulk_metal_cohesive_energy_eV": {"r²SCAN+rVV10": 6.67, "RPBE": 5.98, "PBEsol": 7.77}, "clean_slab_in_r²SCAN+rVV10": {"work_function_eV": 5.64}, "other_runs": "Those of the lone adatom, the clean slab and the other references are in this pair's record of two atoms, and each smaller cluster's in its own.", "notes_on_the_results": {"doubts": ["With 2 Ru a reacted structure lies lower in r²SCAN+rVV10, so the intact ones that the energies use are only metastable."]}, "run_times": ["relaxations with a learned potential, and not DFT, 5 runs (112 atoms): 1 to 16 s each on one shared H100.", "search for a cluster's structures on the learned potential PET-MAD-S v1.6.0 (112 atoms): 1,019 s on 8 vCPUs (AMD EPYC).", "search for a cluster's structures on the learned potential PET-OMat-S v1.0.0 (112 atoms): 518 s on 8 vCPUs (AMD EPYC).", "r²SCAN+rVV10 points of a first look at a cluster, in the DFT code, 11 runs (112 atoms): 128 to 340 s each on 16 vCPUs (AMD EPYC).", "r²SCAN+rVV10 points of a first look at a cluster (first steps chosen on PET-MAD-S v1.6.0, corrected to them), in the DFT code, 4 runs (112 atoms): 143 to 407 s each on 16 vCPUs (AMD EPYC).", "r²SCAN+rVV10 points of a first look at a cluster (first steps chosen on PET-OMat-S v1.0.0, corrected to them), in the DFT code, 3 runs (112 atoms): 185 to 188 s each on 16 vCPUs (AMD EPYC).", "r²SCAN+rVV10 points that relax a cluster, in the DFT code (112 atoms): 446 s on 16 vCPUs (AMD EPYC).", "r²SCAN+rVV10 points that relax a cluster, with the search for lower states, in the DFT code, 2 runs (112 atoms): 872 to 1,073 s each on 32 vCPUs (AMD EPYC).", "RPBE points that relax a cluster, with the search for lower states, in the DFT code, 2 runs (112 atoms): 728 to 769 s each on 32 vCPUs (AMD EPYC).", "PBEsol points that relax a cluster, with the search for lower states, in the DFT code, 3 runs (112 atoms): 693 to 1,659 s each on 32 vCPUs (AMD EPYC, Intel Xeon).", "r²SCAN+rVV10 single points of a cluster lifted off its slab, with the search for lower states, in the DFT code, 2 runs (4 atoms): 296 to 401 s each on 8 vCPUs (AMD EPYC)."]}